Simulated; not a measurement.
{"formula": "BaSr3Nb4O12", "space_group": "P4/mmm", "property": "Bader charges", "method": {"name": "r²SCAN, with Bader's analysis of the density", "program": "our DFT code", "known_error": "In our tests on over 100 crystals, our DFT code's and VASP's mean charges of an element differed by 0.01 e in the median, and by about 0.3 e at most, in perchlorates, where our DFT code's match a calculation with all the electrons."}, "notes": ["A Bader charge is not an oxidation state: in a salt it's usually smaller, and in an alloy it also counts how the atoms share the space.", "Our own script averages the atoms' charges, and gives any maximum of the density on a bond between two like atoms of a non-metal or metalloid to those atoms.", "Electrons between the atoms, as in an electride, count as an atom's unless the density has a maximum there."], "structure": {"cell": {"a": 5.73, "c": 8.111}, "sites": [["Ba", "1a", 0, 0, 0], ["Sr", "1b", 0, 0, 0.5], ["Sr", "1c", 0.5, 0.5, 0], ["Sr", "1d", 0.5, 0.5, 0.5], ["Nb", "4i", 0, 0.5, 0.2518], ["O", "2e", 0, 0.5, 0.5], ["O", "2f", 0, 0.5, 0], ["O", "8r", 0.2519, 0.2519, 0.2536]], "relaxed_in": "r²SCAN", "starting_structure": "a guess, made by putting other elements into another crystal's structure, and relaxing or resizing it with learned potentials"}, "values": {"mean_charges_e": {"Ba": 1.55, "Sr": 1.64, "Nb": 2.48, "O": -1.36}, "mean_basin_volumes_Å3": {"Ba": 21.1, "Sr": 16.6, "Nb": 9.8, "O": 13.0}}, "ground_state": {"method": "r²SCAN", "program": "our DFT code", "energy_above_hull_meV_per_atom": 3, "magnetic_order": "none"}, "notes_on_the_results": {"notes": ["The remaining notes are on the crystal's structure and ground state.", "The crystal's relaxation began in space group Amm2 with 20 atoms in the primitive cell, and ended within 0.03 Å of the higher symmetry of space group P4/mmm."]}, "run_times": {"this_property": ["Our DFT code, r²SCAN single point with Bader charges (20 atoms, 360 k-points): 26 s on 16 vCPUs (AMD EPYC)."]}}